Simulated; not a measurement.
{"material": "I-4 Cu₂ZnSnS₄(001) on Fm-3m CdO(100)", "family": "junctions of semiconductors and insulators", "design": {"substrate": "CdO", "film": "Cu2ZnSnS4", "fit": 1}, "method": "One abrupt interface between two stoichiometric slabs in vacuum, at 0 K, with the film strained to the substrate. Each crystal was relaxed beforehand in r²SCAN+rVV10 in VASP. The learned potential PET-MAD ranked its faces and endings, and with D3 chose the arrangement, and but for a ferromagnet set the film's thinning and inner displacements and each slab's far face, which DFT holds as they are. r²SCAN+rVV10 in our DFT code (PAW, 480 eV, dipole correction) relaxed up to 6 Å on each side of the interface, and the same atoms of each slab alone, for up to three pairs of endings. The values are those of the pair with the highest work of separation less what its two cuts cost in the potential. Band edges are those of the unstrained bulk crystals in HSE06, plus any spin–orbit shift from r²SCAN in VASP, lined up by the atoms' potentials in each slab's middle, and followed to the interface along any field there.", "check_against_measurements": {"summary": "The valence offsets were compared with published measurements on 103 pairs, whatever face was measured, and the conduction offsets on 40, many of them derived from measured gaps. They were 0.91 and 0.93 eV off (root mean square). Half of the valence offsets were within 0.38 eV, but 19 missed by over 1 eV, and the worst by 3.9 eV. Sorted afterwards, those with a face that is said to be made neutral by a partly filled plane, or with a warning of a field, did no better than predicting no change, and those with a gap of over 6 eV were about 1.2 eV off. The work and the dipole are unchecked. About a fifth of the library was added after this comparison: most of its magnets, ordered alloys and semimetals, every crystal of over 24 atoms, and those with Pr, Nd or a noble gas.", "properties": {"valence offset": {"bar": "missed, with a mean error in a change of 0.92 eV, against a bar of 0.35 and 1.76 for predicting no change", "least_change_taken_as_resolved": "0.95 eV"}, "conduction offset": {"bar": "missed, with a mean error in a change of 0.70 eV, against a bar of 0.35 and 1.42 for predicting no change", "least_change_taken_as_resolved": "0.95 eV"}}}, "warnings": ["Cu₂ZnSnS₄'s bare levels, and so the dipole, are those of its partly filled plane, and may be far from a real surface's.", "Nothing tests whether the two crystals would react, or whether this interface could be grown. Other faces, endings or oxygen contents can give very different values."], "caution": "Some of these results are doubtful; see the notes after them.", "substrate": {"formula": "CdO", "space_group": "Fm-3m", "lattice_lengths_A": [4.706, 4.706, 4.706], "face": "(100)", "cells_in_the_ending": 1, "outer_planes_before_relaxing": "CdO, CdO at 2.4 Å", "hse06_gap_eV": 0.88, "spin_orbit_coupling_included": true, "bare_ionisation_energy_eV": 5.72, "bare_electron_affinity_eV": 4.84}, "film": {"formula": "Cu2ZnSnS4", "space_group": "I-4", "lattice_lengths_A": [5.396, 5.396, 10.769], "face": "(001)", "cells_in_the_ending": 2, "outer_planes_before_relaxing": "CuZn, S₄ at 1.3 Å, Cu₂Sn₂ at 2.7 Å", "hse06_gap_eV": 1.33, "spin_orbit_coupling_included": true, "bare_ionisation_energy_eV": 5.61, "bare_electron_affinity_eV": 4.28}, "fit": "2 cells of Cu₂ZnSnS₄(001) on 5 of CdO(100), with [110] along [01-3], in 55.4 Å² and 180 atoms; the film is strained by −2.5% and −2.5% in the plane and +3.4% along its normal", "values": {"valence_offset_eV": 0.66, "conduction_offset_eV": 1.11, "work_of_separation_J_per_m2": 0.99, "shortest_distance_across_A": 1.93, "interface_dipole_eV": 0.56, "alignment": "staggered (type II), with the lower conduction edge in CdO and the higher valence edge in Cu₂ZnSnS₄"}, "standard_errors": {"valence_offset_eV": 0.2, "conduction_offset_eV": 0.2}, "definitions": {"valence_offset_eV": "The film's valence edge less the substrate's.", "conduction_offset_eV": "The film's conduction edge less the substrate's.", "work_of_separation_J_per_m2": "The energy to part the interface into two relaxed slabs, with the film still strained.", "shortest_distance_across_A": "The shortest distance between an atom of the substrate and one of the film.", "interface_dipole_eV": "How far joining raises the film's levels against the substrate's, from where a common vacuum level puts them.", "standard_errors": "Rough allowances for tied endings, a field in a slab or charge in r²SCAN's bands. They aren't statistical, and leave out the method's own error."}, "search": ["the learned potential PET-MAD, with D3's dispersion, relaxed 32 placings of 2 pairs of endings, and has a work of separation of 0.99 J/m² for this one", "CdO ends, before relaxing and in one cell of its face, in CdO, CdO at 2.4 Å", "Cu₂ZnSnS₄(001) is made neutral by a partly filled outer plane, and ends, before relaxing and in 2 cells of its face, in CuZn, S₄ at 1.3 Å, Cu₂Sn₂ at 2.7 Å"], "other_endings": ["in the same DFT with Cu₂ZnSnS₄ ending in CuSn, S₄ at 1.4 Å, Cu₂Zn₂ at 2.7 Å, which ranks 0.44 J/m² behind: valence offset +0.67 eV, conduction offset +1.12 eV, dipole −0.03 eV and work of separation 0.74 J/m²"], "bonding": "shortest distance across 1.93 Å (Zn–O, the film's atom first); contacts within 1.17 times their covalent radii and 0.7 Å of both atoms' shortest: Zn–O 1.8 per nm² at 1.93 Å, Cu–O 1.8 per nm² at 2.06 Å, Cu–Cd 1.8 per nm² at 2.74 Å, S–Cd 3.6 per nm² at 2.87–2.90 Å", "structure": {"cell_A": [[3.327, 6.655, 0.0], [-6.655, 3.327, 0.0], [0.0, 0.0, 64.0]], "symbols": "Cd O Cd O Cd O Cd O Cd O Cd O Cd O Cd O Cd O Cd O Cd O Cd O Cd O Cd O Cd O Cd O Cd O Cd O Cd O Cd O Cd O Cd O Cd O Cd O Cd O Cd O Cd O Cd O Cd O Cd O Cd O Cd O Cd O Cd O Cd O Cd O Cd O Cd O Cd O Cd O Cd O Cd O Cd O Cd O Cd O Cd O Cd O Cd O Cd O Cd O Cu Zn S S S S Cu Sn Cu Sn S S S S Cu Zn Cu Zn S S S S Cu Sn Cu Sn S S S S Cu Zn Cu Zn S S S S Cu Sn Cu Sn S S S S Cu Zn Cu Zn S S S S Cu Sn Cu Sn S S S S Cu Zn Cu Zn S S S S Cu Sn Cu Sn S S S S Cu Zn", "substrate_atoms": 100, "positions_from_the_learned_potential_A": [[-1.66, 4.99, 7.32], [-3.33, 3.33, 7.31], [-3.33, 3.33, 9.64], [-1.67, 4.99, 9.66], [-1.66, 4.99, 11.99], [-3.33, 3.33, 11.99], [-3.33, 3.33, 14.34], [-1.66, 4.99, 14.34], [-1.66, 4.99, 16.69], [-3.33, 3.33, 16.69], [-3.33, 3.33, 19.04], [-1.66, 4.99, 19.04], [-1.66, 4.99, 21.4], [-3.33, 3.33, 21.4], [-3.33, 3.33, 23.75], [-1.66, 4.99, 23.75], [-1.67, 5.02, 26.07], [-3.32, 3.32, 26.07], [-3.34, 3.35, 28.33], [-1.75, 4.99, 28.37], [-1.66, 8.32, 7.32], [-3.33, 6.65, 7.31], [-3.33, 6.65, 9.64], [-1.67, 8.32, 9.66], [-1.66, 8.32, 11.99], [-3.33, 6.65, 11.99], [-3.33, 6.65, 14.34], [-1.66, 8.32, 14.34], [-1.66, 8.32, 16.69], [-3.33, 6.65, 16.69], [-3.33, 6.65, 19.04], [-1.66, 8.32, 19.04], [-1.66, 8.32, 21.4], [-3.33, 6.65, 21.4], [-3.33, 6.65, 23.75], [-1.66, 8.32, 23.75], [-1.66, 8.29, 26.06], [-3.36, 6.65, 26.13], [-3.31, 6.69, 28.53], [-1.56, 8.3, 28.34], [-4.99, 4.99, 7.32], [-3.33, 9.98, 7.31], [3.32, 6.65, 9.64], [-5.0, 4.99, 9.66], [-4.99, 4.99, 11.99], [0.0, 0.0, 11.99], [0.0, 0.0, 14.34], [-4.99, 4.99, 14.34], [-4.99, 4.99, 16.69], [0.0, 0.0, 16.69], [0.0, 0.0, 19.04], [-4.99, 4.99, 19.04], [-4.99, 4.99, 21.4], [0.0, 0.0, 21.4], [0.0, 0.0, 23.75], [-4.99, 4.99, 23.75], [-4.99, 5.0, 26.08], [0.01, 0.03, 26.11], [-3.32, 9.87, 28.39], [-5.04, 4.98, 28.5], [1.66, 4.99, 7.32], [-0.0, 3.33, 7.31], [-0.0, 3.33, 9.64], [1.66, 4.99, 9.66], [1.66, 4.99, 11.99], [-0.0, 3.33, 11.99], [-0.0, 3.33, 14.34], [1.66, 4.99, 14.34], [1.66, 4.99, 16.69], [-0.0, 3.33, 16.69], [-0.0, 3.33, 19.04], [1.66, 4.99, 19.04], [1.66, 4.99, 21.4], [-0.0, 3.33, 21.4], [-0.0, 3.33, 23.75], [1.66, 4.99, 23.75], [1.67, 4.99, 26.07], [-0.02, 3.3, 26.12], [0.04, 3.43, 28.42], [1.67, 5.02, 28.4], [-1.66, 1.66, 7.32], [-0.0, 6.65, 7.31], [-0.0, 6.65, 9.64], [-1.67, 1.66, 9.66], [-1.66, 1.66, 11.99], [-0.0, 6.65, 11.99], [-0.0, 6.65, 14.34], [-1.66, 1.66, 14.34], [-1.66, 1.66, 16.69], [-0.0, 6.65, 16.69], [-0.0, 6.65, 19.04], [-1.66, 1.66, 19.04], [-1.66, 1.66, 21.4], [-0.0, 6.65, 21.4], [-0.0, 6.65, 23.75], [-1.66, 1.66, 23.75], [-1.66, 1.66, 26.07], [0.05, 6.66, 26.12], [-0.04, 6.6, 28.49], [-1.6, 1.72, 28.61], [-3.48, 7.43, 56.69], [-1.66, 2.21, 56.48], [1.35, 5.13, 56.49], [-1.71, 6.32, 56.46], [-3.54, 3.2, 56.4], [0.3, 1.41, 56.4], [2.43, 6.57, 55.04], [0.93, 3.31, 54.96], [-2.53, 4.76, 54.99], [-1.04, 8.05, 54.95], [-2.68, 9.09, 53.5], [-4.09, 5.61, 53.5], [-0.92, 4.05, 53.54], [0.82, 7.29, 53.54], [-0.06, 5.67, 52.19], [-3.38, 7.34, 52.16], [-5.04, 4.02, 52.19], [-1.72, 2.34, 52.19], [-1.65, 6.58, 50.83], [1.54, 4.77, 50.84], [0.01, 1.59, 50.83], [-3.45, 3.11, 50.84], [-0.88, 8.17, 49.4], [-2.55, 4.84, 49.4], [0.78, 3.18, 49.4], [2.45, 6.5, 49.4], [0.71, 7.4, 47.96], [-0.81, 3.94, 47.97], [-4.28, 5.74, 47.96], [-2.48, 8.93, 47.97], [-3.38, 7.34, 46.62], [-0.05, 5.67, 46.62], [-1.72, 2.35, 46.62], [-5.04, 4.01, 46.62], [1.68, 4.91, 45.27], [-1.78, 6.44, 45.27], [-3.31, 3.25, 45.27], [-0.12, 1.45, 45.27], [2.45, 6.51, 43.83], [0.78, 3.18, 43.83], [-2.54, 4.84, 43.83], [-0.88, 8.17, 43.83], [-2.62, 9.07, 42.4], [-4.14, 5.61, 42.4], [-0.95, 4.08, 42.4], [0.85, 7.27, 42.4], [-0.05, 5.68, 41.05], [-3.38, 7.34, 41.05], [-5.05, 4.01, 41.05], [-1.72, 2.34, 41.05], [-1.65, 6.58, 39.7], [1.54, 4.77, 39.7], [0.01, 1.59, 39.7], [-3.45, 3.11, 39.7], [-0.88, 8.17, 38.27], [-2.55, 4.84, 38.27], [0.78, 3.18, 38.27], [2.45, 6.5, 38.27], [0.71, 7.4, 36.83], [-0.81, 3.94, 36.83], [-4.28, 5.74, 36.83], [-2.48, 8.93, 36.83], [-3.38, 7.34, 35.5], [-0.07, 5.69, 35.47], [-1.71, 2.34, 35.46], [-5.02, 4.0, 35.46], [1.69, 4.94, 34.19], [-1.82, 6.4, 34.16], [-3.31, 3.19, 34.1], [-0.07, 1.5, 34.14], [2.36, 6.59, 32.73], [0.98, 3.17, 32.69], [-2.44, 4.73, 32.66], [-1.09, 8.2, 32.68], [-2.75, 9.2, 31.25], [-3.82, 5.89, 31.29], [-0.82, 3.9, 31.25], [0.52, 6.96, 31.38], [-5.11, 4.29, 30.4], [-1.6, 1.95, 30.5]], "relaxed_positions_A": [[-1.66, 4.99, 7.32], [-3.33, 3.33, 7.31], [-3.33, 3.33, 9.64], [-1.67, 4.99, 9.66], [-1.66, 4.99, 11.99], [-3.33, 3.33, 11.99], [-3.33, 3.33, 14.34], [-1.66, 4.99, 14.34], [-1.66, 4.99, 16.69], [-3.33, 3.33, 16.69], [-3.33, 3.33, 19.04], [-1.66, 4.99, 19.04], [-1.66, 4.99, 21.4], [-3.33, 3.33, 21.4], [-3.33, 3.33, 23.75], [-1.66, 4.99, 23.75], [-1.67, 5.02, 26.08], [-3.32, 3.32, 26.07], [-3.34, 3.34, 28.35], [-1.75, 4.99, 28.35], [-1.66, 8.32, 7.32], [-3.33, 6.65, 7.31], [-3.33, 6.65, 9.64], [-1.67, 8.32, 9.66], [-1.66, 8.32, 11.99], [-3.33, 6.65, 11.99], [-3.33, 6.65, 14.34], [-1.66, 8.32, 14.34], [-1.66, 8.32, 16.69], [-3.33, 6.65, 16.69], [-3.33, 6.65, 19.04], [-1.66, 8.32, 19.04], [-1.66, 8.32, 21.4], [-3.33, 6.65, 21.4], [-3.33, 6.65, 23.75], [-1.66, 8.32, 23.75], [-1.66, 8.29, 26.06], [-3.36, 6.65, 26.11], [-3.31, 6.69, 28.55], [-1.57, 8.3, 28.31], [-4.99, 4.99, 7.32], [-3.33, 9.98, 7.31], [3.32, 6.65, 9.64], [-5.0, 4.99, 9.66], [-4.99, 4.99, 11.99], [0.0, 0.0, 11.99], [0.0, 0.0, 14.34], [-4.99, 4.99, 14.34], [-4.99, 4.99, 16.69], [0.0, 0.0, 16.69], [0.0, 0.0, 19.04], [-4.99, 4.99, 19.04], [-4.99, 4.99, 21.4], [0.0, 0.0, 21.4], [0.0, 0.0, 23.75], [-4.99, 4.99, 23.75], [-4.99, 5.0, 26.09], [0.0, 0.03, 26.09], [-3.33, 9.88, 28.38], [-5.06, 4.98, 28.46], [1.66, 4.99, 7.32], [-0.0, 3.33, 7.31], [-0.0, 3.33, 9.64], [1.66, 4.99, 9.66], [1.66, 4.99, 11.99], [0.0, 3.33, 11.99], [0.0, 3.33, 14.34], [1.66, 4.99, 14.34], [1.66, 4.99, 16.69], [0.0, 3.33, 16.69], [0.0, 3.33, 19.04], [1.66, 4.99, 19.04], [1.66, 4.99, 21.4], [0.0, 3.33, 21.4], [0.0, 3.33, 23.75], [1.66, 4.99, 23.75], [1.66, 4.99, 26.07], [-0.03, 3.31, 26.11], [0.05, 3.43, 28.43], [1.66, 5.02, 28.37], [-1.66, 1.66, 7.32], [-0.0, 6.65, 7.31], [-0.0, 6.65, 9.64], [-1.67, 1.66, 9.66], [-1.66, 1.66, 11.99], [0.0, 6.65, 11.99], [0.0, 6.65, 14.34], [-1.66, 1.66, 14.34], [-1.66, 1.66, 16.69], [0.0, 6.65, 16.69], [0.0, 6.65, 19.04], [-1.66, 1.66, 19.04], [-1.66, 1.66, 21.4], [0.0, 6.65, 21.4], [0.0, 6.65, 23.75], [-1.66, 1.66, 23.75], [-1.66, 1.66, 26.09], [0.04, 6.66, 26.11], [-0.05, 6.61, 28.51], [-1.6, 1.72, 28.58], [-3.47, 7.43, 56.65], [-1.65, 2.21, 56.45], [1.36, 5.13, 56.46], [-1.7, 6.32, 56.43], [-3.53, 3.2, 56.37], [0.31, 1.41, 56.37], [2.43, 6.57, 55.01], [0.94, 3.32, 54.93], [-2.53, 4.76, 54.96], [-1.03, 8.05, 54.91], [-2.67, 9.09, 53.47], [-4.08, 5.61, 53.46], [-0.91, 4.05, 53.51], [0.82, 7.3, 53.51], [-0.05, 5.67, 52.16], [-3.37, 7.34, 52.12], [-5.04, 4.02, 52.16], [-1.71, 2.34, 52.16], [-1.64, 6.58, 50.8], [1.55, 4.77, 50.8], [0.02, 1.59, 50.8], [-3.44, 3.11, 50.8], [-0.87, 8.17, 49.37], [-2.54, 4.84, 49.37], [0.79, 3.18, 49.37], [2.45, 6.51, 49.37], [0.72, 7.4, 47.93], [-0.8, 3.94, 47.93], [-4.27, 5.74, 47.93], [-2.47, 8.94, 47.93], [-3.37, 7.34, 46.58], [-0.04, 5.67, 46.58], [-1.71, 2.35, 46.58], [-5.04, 4.01, 46.58], [1.69, 4.91, 45.23], [-1.78, 6.44, 45.24], [-3.31, 3.25, 45.23], [-0.11, 1.45, 45.24], [2.45, 6.51, 43.8], [0.79, 3.18, 43.8], [-2.54, 4.84, 43.8], [-0.87, 8.17, 43.8], [-2.61, 9.07, 42.36], [-4.13, 5.61, 42.36], [-0.94, 4.08, 42.36], [0.86, 7.27, 42.36], [-0.05, 5.68, 41.02], [-3.37, 7.34, 41.02], [-5.04, 4.01, 41.02], [-1.71, 2.35, 41.02], [-1.64, 6.58, 39.67], [1.55, 4.77, 39.67], [0.02, 1.59, 39.67], [-3.44, 3.11, 39.67], [-0.87, 8.17, 38.23], [-2.54, 4.84, 38.23], [0.79, 3.18, 38.23], [2.45, 6.51, 38.23], [0.72, 7.4, 36.8], [-0.8, 3.94, 36.8], [-4.27, 5.74, 36.8], [-2.47, 8.94, 36.8], [-3.37, 7.34, 35.47], [-0.06, 5.69, 35.45], [-1.69, 2.34, 35.44], [-5.02, 4.0, 35.44], [1.7, 4.96, 34.15], [-1.81, 6.4, 34.12], [-3.3, 3.21, 34.08], [-0.08, 1.47, 34.09], [2.36, 6.58, 32.67], [0.98, 3.17, 32.68], [-2.44, 4.74, 32.64], [-1.09, 8.22, 32.67], [-2.76, 9.16, 31.18], [-3.83, 5.88, 31.25], [-0.82, 3.92, 31.22], [0.5, 6.96, 31.33], [-5.13, 4.28, 30.4], [-1.55, 1.92, 30.5]], "largest_force_eV_per_A": 0.037}, "notes_on_the_results": {"known_limit": "Where a line on other endings gives only their values, their warnings weren't printed. Such an ending may have a field, charge in its bands, next to no gap or rearranged atoms, as about half of those in a test of junctions did. Our DFT code often warns that a k-mesh, which is shifted off Γ, lacks the crystal's symmetry. For 107 bulk crystals with that warning, the HSE06 gaps were within 0.1 eV of VASP's. Its effect on the slabs is untested. ", "warnings": ["The slab of CdO carries a field, by which its levels are put 0.14 eV lower at the interface than in its middle. The values are less sure for that.", "r²SCAN all but closes CdO's gap, so its edges are less sure.", "In r²SCAN's narrower gaps the two crystals' bands overlap, so charge that passes between them may make the offsets too small."]}, "run_times": ["structure search with the learned potential PET-MAD and D3 (180 atoms): 298 s on 16 vCPUs (AMD EPYC).", "r²SCAN+rVV10 potentials and edges of a bulk crystal in our DFT code, 2 runs (2 to 8 atoms): 6 to 14 s each on 16 vCPUs (AMD EPYC).", "HSE06 band edges of a bulk crystal in our DFT code, 2 runs (2 to 8 atoms): 5 to 19 s each on 16 vCPUs (AMD EPYC).", "r²SCAN+rVV10 relaxation of a slab in our DFT code, 5 runs (80 to 180 atoms): 48 to 394 s each on 16 vCPUs (AMD EPYC).", "r²SCAN+rVV10 single point of a slab in our DFT code, 2 runs (180 atoms): 303 to 518 s each on 60 vCPUs (AMD EPYC).", "r²SCAN+rVV10 single point of a slab in our DFT code, 3 runs (80 to 100 atoms): 81 to 192 s each on 16 vCPUs (AMD EPYC)."]}